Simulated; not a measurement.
{"subject": "A substitution in water: the Ge–O bond of GeH₃–OH, attacked in water by water, with 3 further water molecules", "context": "The molecule can be a dissolved product of etching. The etchant is met in rinses and every aqueous bath. Clusters and etchants are crossed systematically, so this needn't be a workable etch, and one step's rate isn't a film's etch rate.", "cluster_smiles": "[GeH3:1][OH:2]", "etchant_smiles": "[OH2:3]", "numbered_atoms": "1 is the centre, 2 leaves it, and 3 or an atom like it attacks. Protons on N, O, S and halogens are free to move, so the names are of the starting forms.", "total_charge": 0, "method": {"search": "A learned potential (OrbMol-v2), with a correction for the solvent that we fitted to DFT, searched at random for the complexes, intermediates and saddles, with protons passing directly or by way of the other molecules. It kept only paths on which the named etchant breaks the named bond, though a water may bind the centre too, and which leave the cluster's other bonds whole. So an attack by another of the molecules, on another bond or on a capping group may be faster. Most of that search ran on a quicker network that we taught to copy the potential, which then refined the lowest. All structures are closed shells, so no path by way of radicals, or of the solid's own electrons and holes, was searched.", "structures_and_vibrations": "B3LYP-D4 in PySCF, in a C-PCM continuum of water with SMD's radii (but at least 2 Å for metals), then converged the lowest candidates, followed each saddle downhill to both its ends by relaxations in short steps, and gave the vibrations, by differences of its forces. Its basis is def2-SVP on H to F, and def2-TZVP on heavier atoms without the main groups' f functions, with diffuse functions on N, chalcogens and halogens. Every structure, vibration and energy here is from DFT or beyond. ", "energies": "Final energies are single points by PySCF, in the def2-TZVPD basis with density fitting, in SMD's continuum of water at 25 °C, with SMD18's radii for Br and I and at least 2 Å for each metal. Elements past Kr have def2's scalar-relativistic core potentials, and there is no other relativity, no spin–orbit coupling and no counterpoise correction. The second continuum is C-PCM, with 1.2 times the van der Waals radii (1.32 Å for H, and at least 2.4 Å for metals) and no surface tensions. The values in a vacuum are on the same structures. There most ions with two or more negative charges don't bind their last electrons, which only the basis holds in. CCSD(T) is a composite estimate of its basis limit in a vacuum, with ωB97M-V's solvation energy added: Hartree–Fock in quadruple zeta, MP2's correlation extrapolated from triple and quadruple zeta (both by PySCF), and Psi4's DLPNO-CCSD(T) less its local MP2 in triple zeta, with its normal cut-offs, but for a tight one on pairs and looser ones on triples. The bases are jun-cc-pV(n+d)Z for H, B to F and Al to Cl, cc-pwCVnZ for the d block, and aug-cc-pwCVnZ less its highest diffuse shell for the heavier p block, with core potentials from Cu on. The d block's outer cores and the heavier p block's d shells are correlated, and other cores are frozen. On 14 small reactions of ours, the local approximation was 0.014 eV (0.6% of their mean size) from canonical CCSD(T) on average, and at most 0.04 eV (3%), and bound every complex a little too weakly.", "charges_and_bond_orders": "Charges, Wiberg's bond orders (both in intrinsic atomic orbitals) and frontier levels are ωB97M-V's in SMD. Atoms are numbered by their lines in that point's own structure, and angles are in degrees.", "free_energies": "A free energy adds to each method's energy the zero-point and thermal terms of a rigid rotor and harmonic oscillator, with Grimme's free-rotor entropy for soft modes, at 1 mol/L. Each state is the lowest arrangement that was found for it, with no symmetry number or entropy of conformers, so values are for one bond. Changes of conformer and of hydrogen bonds, the moves of protons away from an intermediate's centre or within the reactants' and products' complexes, and a metal's uptake of water are all taken to be fast.", "barriers_and_rates": "The barrier is the largest rise in free energy along the path, from the separate reactants, their complex, or any intermediate that is reached before that rise's top. B3LYP-D4, with estimated thermal terms, judges which minima off the path are so reached. But where such a minimum seemed deep enough to raise the barrier, and its way in lay within about 30 kJ/mol of that top, ωB97M-V at 25 °C settles it for all methods. Every method's barrier is along the path that is lowest by ωB97M-V, which needn't be its own lowest. Rates are Eyring's, with no tunnelling or recrossing. The continuum is that of pure water at 25 °C at every temperature, which is a rough stand-in for a hot or concentrated bath, and its own entropy is counted in the energy. Bringing molecules together costs a gas's entropy here, so a barrier from the separate reactants probably grows too fast with temperature, by roughly 15 kJ/mol in 100 K, and these rates give no reliable activation energy."}, "known_errors": "These calculations missed their check against measurements, in every method. On 31 measured rates of molecules in water, ωB97M-V's barriers are 13 kJ/mol (17%) off on average, which is over a hundredfold in rate. It orders 49 of 53 clearly different pairs of molecules' rates rightly, but its differences are about as far off as the measured ones are large. Against 19 etch rates of Si, Ge and their compounds, each taken as one site's barrier, it's 27 kJ/mol (30%) off, and orders only 16 of 21 clear pairs rightly, so it doesn't predict selectivities. Its 22 activation energies are 30 kJ/mol (51%) too low on average. No molecule tested an oxidation, fluoride's attack on Si, or any bond of Si or Ge but Si–O, and nothing tested HfO₂, ZrO₂, a low-k film or any III–V compound but AlN. In our own tests, three new searches in place of the one, with an earlier and less thorough way of following them up, moved 102 barriers by 4 kJ/mol (6%) on average, 13 of them by over 10, and by at most 26. Converging and vibrating the structures again in a triple-zeta basis on every atom moved 21 smaller cases' barriers by 1.2 kJ/mol (1.4%) on average, and by at most 4. The forces leave out the grid's response. Adding it, on a finer grid, moved 34 structures' free energies by 0.3 kJ/mol on average (0.4% of a typical barrier), and by at most 3.", "separate_reactants": {"about": "The zero of every level is the cluster alone at 1 mol/L, and the etchant together with its waters at 13.8 mol/L, which is pure water's 55.3 shared among such clusters, each in the continuum.", "cluster": {"centre": "Ge2", "centre's_charge": 0.84, "centre's_neighbours": [{"atoms": "Ge2–O1", "group": "OH, which leaves", "length_ang": 1.828, "bond_order": 0.74, "charge": -0.9, "hydrogen_bonds_accepted": 0}, {"atoms": "Ge2–H4", "group": "H", "length_ang": 1.539, "bond_order": 0.93, "charge": -0.12, "angle_from_the_leaving_atom": 108}, {"atoms": "Ge2–H5", "group": "H", "length_ang": 1.533, "bond_order": 0.95, "charge": -0.1, "angle_from_the_leaving_atom": 103}, {"atoms": "Ge2–H6", "group": "H", "length_ang": 1.539, "bond_order": 0.93, "charge": -0.12, "angle_from_the_leaving_atom": 108}], "highest_filled_eV": -10.679, "lowest_empty_eV": 1.198}, "etchant_with_its_waters": {"molecules": "4 H₂O", "highest_filled_eV": -11.552}}, "mechanism": "associative: the centre takes a new group, and the bond breaks afterwards", "lowest_path_found": [{"point": "the reactants' complex", "molecules": "GeH₄O + 4 H₂O", "free_energy_at_25_C_kJ_per_mol": {"ωB97M-V": 14.3, "PBE0-D3(BJ)": 10.1, "r²SCAN-D4": 10.0, "LC-ωPBE-D3(BJ)": 13.7, "CCSD(T)": 15.4, "ωB97M-V in C-PCM": 11.9}, "energy_without_thermal_terms_by_ωB97M-V_kJ_per_mol": -22.8, "centre": "Ge1", "centre's_charge": 0.82, "centre's_neighbours": [{"atoms": "Ge1–O2", "group": "OH, which leaves", "length_ang": 1.825, "bond_order": 0.74, "charge": -0.87, "hydrogen_bonds_accepted": 1}, {"atoms": "Ge1–H7", "group": "H", "length_ang": 1.538, "bond_order": 0.93, "charge": -0.12, "angle_from_the_leaving_atom": 108}, {"atoms": "Ge1–H8", "group": "H", "length_ang": 1.538, "bond_order": 0.94, "charge": -0.11, "angle_from_the_leaving_atom": 108}, {"atoms": "Ge1–H9", "group": "H", "length_ang": 1.534, "bond_order": 0.95, "charge": -0.1, "angle_from_the_leaving_atom": 104}]}, {"point": "saddle 1", "what": "Between the two ends of its descents, Ge1–O4 forms, H11 moves from O3 to O6 and H17 moves from O6 to O2.", "unstable_mode_per_cm": "290i", "that_mode_mostly_changes": ["O3–H11", "O6–H11"], "free_energy_at_25_C_kJ_per_mol": {"ωB97M-V": 95.8, "PBE0-D3(BJ)": 86.4, "r²SCAN-D4": 78.9, "LC-ωPBE-D3(BJ)": 92.9, "CCSD(T)": 107.4, "ωB97M-V in C-PCM": 99.1}, "energy_without_thermal_terms_by_ωB97M-V_kJ_per_mol": 67.3, "note": "By ωB97M-V, with the thermal terms, it lies under a neighbouring minimum, and so is no barrier from that side.", "centre": "Ge1", "centre's_charge": 0.8, "centre's_neighbours": [{"atoms": "Ge1–O2", "group": "OH₂, which leaves", "length_ang": 1.942, "bond_order": 0.53, "charge": -0.73, "hydrogen_bonds_accepted": 0}, {"atoms": "Ge1–O4", "group": "OH₂", "length_ang": 2.501, "bond_order": 0.17, "charge": -0.74, "hydrogen_bonds_accepted": 0, "angle_from_the_leaving_atom": 178}, {"atoms": "Ge1–H7", "group": "H", "length_ang": 1.526, "bond_order": 0.95, "charge": -0.1, "angle_from_the_leaving_atom": 101}, {"atoms": "Ge1–H8", "group": "H", "length_ang": 1.524, "bond_order": 0.96, "charge": -0.09, "angle_from_the_leaving_atom": 97}, {"atoms": "Ge1–H9", "group": "H", "length_ang": 1.524, "bond_order": 0.96, "charge": -0.09, "angle_from_the_leaving_atom": 97}], "other_changing_bonds": [{"atoms": "O2–H17", "length_ang": 1.06, "bond_order": 0.6}, {"atoms": "O3–H11", "length_ang": 1.357, "bond_order": 0.32}, {"atoms": "O6–H11", "length_ang": 1.108, "bond_order": 0.54}, {"atoms": "O6–H17", "length_ang": 1.45, "bond_order": 0.24}]}, {"point": "intermediate 1", "what": "an adduct", "molecules": "GeH₇O₂⁺ + OH⁻ + 2 H₂O", "free_energy_at_25_C_kJ_per_mol": {"ωB97M-V": 98.3, "PBE0-D3(BJ)": 90.0, "r²SCAN-D4": 83.2, "LC-ωPBE-D3(BJ)": 96.3, "CCSD(T)": 109.8, "ωB97M-V in C-PCM": 102.7}, "energy_without_thermal_terms_by_ωB97M-V_kJ_per_mol": 66.8, "centre": "Ge1", "centre's_charge": 0.8, "centre's_neighbours": [{"atoms": "Ge1–O2", "group": "OH₂, which leaves", "length_ang": 1.951, "bond_order": 0.52, "charge": -0.72, "hydrogen_bonds_accepted": 0}, {"atoms": "Ge1–O4", "group": "OH₂", "length_ang": 2.472, "bond_order": 0.18, "charge": -0.73, "hydrogen_bonds_accepted": 0, "angle_from_the_leaving_atom": 178}, {"atoms": "Ge1–H7", "group": "H", "length_ang": 1.526, "bond_order": 0.95, "charge": -0.09, "angle_from_the_leaving_atom": 100}, {"atoms": "Ge1–H8", "group": "H", "length_ang": 1.524, "bond_order": 0.96, "charge": -0.09, "angle_from_the_leaving_atom": 97}, {"atoms": "Ge1–H9", "group": "H", "length_ang": 1.523, "bond_order": 0.96, "charge": -0.09, "angle_from_the_leaving_atom": 97}]}, {"point": "saddle 2", "what": "Between the two ends of its descents, Ge1–O2 breaks, H14 moves from O3 to O5 and H18 moves from O6 to O3.", "unstable_mode_per_cm": "412i", "that_mode_mostly_changes": ["O5–H14", "O3–H14"], "free_energy_at_25_C_kJ_per_mol": {"ωB97M-V": 99.7, "PBE0-D3(BJ)": 91.6, "r²SCAN-D4": 82.7, "LC-ωPBE-D3(BJ)": 98.3, "CCSD(T)": 114.7, "ωB97M-V in C-PCM": 101.6}, "energy_without_thermal_terms_by_ωB97M-V_kJ_per_mol": 64.8, "centre": "Ge1", "centre's_charge": 0.79, "centre's_neighbours": [{"atoms": "Ge1–O2", "group": "OH₂, which leaves", "length_ang": 2.197, "bond_order": 0.31, "charge": -0.72, "hydrogen_bonds_accepted": 0}, {"atoms": "Ge1–O6", "group": "OH₂", "length_ang": 2.075, "bond_order": 0.4, "charge": -0.72, "hydrogen_bonds_accepted": 0, "angle_from_the_leaving_atom": 173}, {"atoms": "Ge1–H7", "group": "H", "length_ang": 1.522, "bond_order": 0.95, "charge": -0.09, "angle_from_the_leaving_atom": 88}, {"atoms": "Ge1–H8", "group": "H", "length_ang": 1.524, "bond_order": 0.95, "charge": -0.08, "angle_from_the_leaving_atom": 92}, {"atoms": "Ge1–H9", "group": "H", "length_ang": 1.523, "bond_order": 0.94, "charge": -0.09, "angle_from_the_leaving_atom": 85}], "other_changing_bonds": [{"atoms": "O3–H14", "length_ang": 1.125, "bond_order": 0.52}, {"atoms": "O3–H18", "length_ang": 1.448, "bond_order": 0.25}, {"atoms": "O5–H14", "length_ang": 1.33, "bond_order": 0.34}, {"atoms": "O6–H18", "length_ang": 1.061, "bond_order": 0.6}]}, {"point": "the products' complex", "molecules": "GeH₄O + 4 H₂O", "free_energy_at_25_C_kJ_per_mol": {"ωB97M-V": 12.5, "PBE0-D3(BJ)": 8.2, "r²SCAN-D4": 8.2, "LC-ωPBE-D3(BJ)": 11.9, "CCSD(T)": 13.6, "ωB97M-V in C-PCM": 10.1}, "energy_without_thermal_terms_by_ωB97M-V_kJ_per_mol": -22.8, "centre": "Ge1", "centre's_charge": 0.82, "centre's_neighbours": [{"atoms": "Ge1–O2", "group": "OH₂, which leaves", "length_ang": 3.766, "bond_order": 0, "charge": -0.8, "hydrogen_bonds_accepted": 1}, {"atoms": "Ge1–O6", "group": "OH", "length_ang": 1.826, "bond_order": 0.74, "charge": -0.87, "hydrogen_bonds_accepted": 1}, {"atoms": "Ge1–H7", "group": "H", "length_ang": 1.538, "bond_order": 0.93, "charge": -0.12}, {"atoms": "Ge1–H8", "group": "H", "length_ang": 1.534, "bond_order": 0.95, "charge": -0.1}, {"atoms": "Ge1–H9", "group": "H", "length_ang": 1.538, "bond_order": 0.94, "charge": -0.11}], "imaginary_modes_counted_as_real_per_cm": ["8i"]}], "barrier": {"at_25_C_kJ_per_mol": {"ωB97M-V": 99.7, "PBE0-D3(BJ)": 91.6, "r²SCAN-D4": 83.2, "LC-ωPBE-D3(BJ)": 98.3, "CCSD(T)": 114.7, "ωB97M-V in C-PCM": 102.7}, "range_over_the_methods_kJ_per_mol": 31.5, "that_range_as_percent_of_ωB97M-V's_barrier": 32, "by_ωB97M-V_it_runs": "from the separate reactants to saddle 2", "its_parts_by_ωB97M-V_kJ_per_mol": {"energy_in_a_vacuum": 77.0, "the_continuum": -12.2, "zero_point_energy": -5.2, "thermal_enthalpy": -2.8, "minus_T_times_entropy": 42.9}, "the_same_rise_by_the_structures'_B3LYP-D4_kJ_per_mol": 90.0}, "rates": [{"celsius": 25, "barrier_by_ωB97M-V_kJ_per_mol": 99.7, "log10_of_the_rate_per_second_in_pure_water": {"ωB97M-V": -4.7, "PBE0-D3(BJ)": -3.3, "r²SCAN-D4": -1.8, "LC-ωPBE-D3(BJ)": -4.4, "CCSD(T)": -7.3, "ωB97M-V in C-PCM": -5.2}}, {"celsius": 80, "barrier_by_ωB97M-V_kJ_per_mol": 108.0, "log10_of_the_rate_per_second_in_pure_water": {"ωB97M-V": -3.1, "PBE0-D3(BJ)": -1.9, "r²SCAN-D4": -0.6, "LC-ωPBE-D3(BJ)": -2.9, "CCSD(T)": -5.3, "ωB97M-V in C-PCM": -3.4}}, {"celsius": 160, "barrier_by_ωB97M-V_kJ_per_mol": 120.2, "log10_of_the_rate_per_second_in_pure_water": {"ωB97M-V": -1.5, "PBE0-D3(BJ)": -0.6, "r²SCAN-D4": 0.5, "LC-ωPBE-D3(BJ)": -1.4, "CCSD(T)": -3.4, "ωB97M-V in C-PCM": -1.8}}], "other_saddles_or_held_points": {"about": "These are the structures' own B3LYP-D4 energies, with no thermal terms, above the reactants' complex. None is on the paths above.", "list": [{"between": ["the reactants' complex", "the products' complex"], "is_a_saddle": true, "energy_kJ_per_mol": 91.4, "changing_bonds_ang": ["Ge–O 2.05", "Ge–O 2.05", "O–H 1.53", "O–H 1.07", "O–H 1.08", "O–H 1.42", "O–H 1.03", "O–H 1.41", "O–H 1.04", "O–H 1.52"]}]}, "starts_in_the_search": 10827, "series": ["Ge–OH, with H or SiH₃ on the centre, in which what changes is the number of SiH₃ groups on the centre", "Ge–OH, with H or GeH₃ on the centre, in which what changes is the number of GeH₃ groups on the centre", "GeH₃–OH with each etchant"], "structures_ang": {"the separate cluster": ["O -0.482 -0.169 1.288", "Ge -0.008 0.137 -0.451", "H 0.224 -0.626 1.773", "H 1.264 1.003 -0.460", "H -1.227 0.875 -1.015", "H 0.228 -1.221 -1.135"], "the reactants' complex": ["Ge -1.103 -1.330 1.539", "O -1.728 -0.056 0.390", "O 2.064 1.112 0.441", "O -0.962 -0.628 -2.168", "O 1.731 -0.424 -1.797", "O -0.394 2.277 0.692", "H 0.407 -1.497 1.299", "H -1.867 -2.636 1.262", "H -1.414 -0.754 2.926", "H -1.503 -0.288 -0.548", "H -0.594 2.638 1.569", "H 2.166 0.517 1.200", "H -1.147 -1.546 -2.416", "H 0.025 -0.576 -2.083", "H 1.875 0.143 -0.996", "H 2.195 0.031 -2.516", "H -0.946 1.453 0.616", "H 1.195 1.565 0.590"], "saddle 1": ["Ge 1.072 -0.914 1.012", "O 0.026 -0.679 -0.607", "O -2.204 1.836 -1.737", "O 2.372 -1.296 3.114", "O 0.332 1.523 -1.935", "O -2.414 -0.191 -0.356", "H 0.713 0.363 1.768", "H 2.445 -0.982 0.354", "H 0.427 -2.216 1.470", "H 0.272 0.146 -1.155", "H -2.385 0.733 -0.967", "H -2.446 2.620 -1.224", "H 2.908 -2.104 3.058", "H 3.017 -0.587 3.268", "H 0.547 1.412 -2.873", "H -0.684 1.723 -1.898", "H -1.018 -0.565 -0.463", "H -2.980 -0.820 -0.828"], "intermediate 1": ["Ge 1.089 -0.909 1.023", "O 0.040 -0.674 -0.605", "O -2.179 1.858 -1.773", "O 2.376 -1.285 3.100", "O 0.317 1.515 -1.895", "O -2.458 -0.207 -0.358", "H 0.722 0.371 1.769", "H 2.455 -0.971 0.349", "H 0.441 -2.212 1.473", "H 0.264 0.174 -1.149", "H -2.414 0.674 -0.942", "H -2.411 2.663 -1.287", "H 2.879 -2.116 3.064", "H 3.049 -0.598 3.237", "H 0.558 1.408 -2.827", "H -0.718 1.725 -1.880", "H -0.980 -0.594 -0.461", "H -3.030 -0.823 -0.839"], "saddle 2": ["Ge -1.029 0.920 -0.668", "O 0.382 2.562 -0.294", "O -0.719 -2.511 0.121", "O 2.231 1.097 0.852", "O 1.270 -1.308 0.907", "O -2.201 -0.775 -0.909", "H -1.082 0.692 0.836", "H -2.031 1.872 -1.310", "H 0.093 0.345 -1.523", "H 1.149 2.088 0.168", "H 0.051 3.221 0.339", "H -1.142 -2.911 0.895", "H 3.043 1.063 0.323", "H 0.195 -1.975 0.498", "H 1.921 -1.946 1.232", "H 1.870 0.137 0.862", "H -2.373 -1.007 -1.837", "H -1.628 -1.564 -0.492"], "the products' complex": ["Ge -1.652 1.602 -0.219", "O 2.090 1.218 -0.403", "O -0.303 -2.103 1.090", "O 1.797 -0.466 1.720", "O -0.540 -1.730 -1.605", "O -0.433 0.965 -1.419", "H -1.409 0.909 1.133", "H -3.003 1.221 -0.836", "H -1.463 3.125 -0.114", "H 0.492 1.103 -1.086", "H -1.100 -1.723 1.491", "H 1.048 -1.081 1.506", "H 2.560 -1.042 1.876", "H 2.032 0.624 0.389", "H -0.442 -2.007 0.113", "H -1.395 -1.982 -1.985", "H -0.535 -0.735 -1.608", "H 2.256 2.103 -0.045"]}, "run_times": ["search by a learned potential (OrbMol-v2) plus a model of solvation, 2 runs (12 to 18 atoms): 287 to 1,036 s each on 16 vCPUs (AMD EPYC).", "convergence of saddles, with the descents to their ends, by B3LYP-D4 in C-PCM water, in PySCF, 3 runs (18 atoms): 308 to 468 s each on 4 vCPUs (AMD EPYC).", "relaxation of the lowest candidates by B3LYP-D4 in C-PCM water, in PySCF, 7 runs (3 to 18 atoms): 17 to 263 s each on 4 vCPUs (AMD EPYC).", "vibrations by B3LYP-D4 in C-PCM water, in PySCF, 5 runs (18 atoms): 177 to 259 s each on 16 vCPUs (AMD EPYC, Intel Xeon).", "def2-TZVPD single points in PySCF, in four functionals in SMD water, and in ωB97M-V also in C-PCM and a vacuum, 9 runs (3 to 18 atoms): 18 to 404 s each on 4 vCPUs (AMD EPYC, Intel Xeon).", "search by a learned potential (OrbMol-v2) plus a model of solvation, 2 runs (3 to 6 atoms): 10 to 14 s each on 4 vCPUs (AMD EPYC).", "vibrations by B3LYP-D4 in C-PCM water, in PySCF, 3 runs (3 to 12 atoms): 7 to 235 s each on 4 vCPUs (AMD EPYC, Intel Xeon)."]}